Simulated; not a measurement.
{"series": "Wet etching by H₂PO₄⁻, with 3 further water molecules: Si–OSiH₃, with F or CH₃ on the centre", "what_changes": "the number of CH₃ groups on the centre", "about": "These values are gathered from the members' own records, and the series may have further members that aren't given here. A pair of members is compared in the methods that have both. The methods disagree on it if two put it in opposite orders, each by more than any stated margin, and it's otherwise too close to tell if one is within that margin. Signs are counted likewise. A percentage is null where the mean size is within the margin. Agreement between methods doesn't show that they're right.", "quantities": [{"quantity": "the free-energy barrier at 25 °C, in kJ/mol, as the largest rise from the separate reactants, their complex or an intermediate", "methods_and_checks": ["Each cluster is a free molecule, whose name gives the bond that breaks after a dash, or as atoms 1 and 2 of its SMILES, and one step's rate isn't a film's etch rate. The functionals' values are def2-TZVPD single points by PySCF 2.15.1, in SMD water unless another continuum is named, on B3LYP-D4's structures, which a learned potential proposed, and with B3LYP-D4's vibrations. Any CCSD(T) is Psi4 1.11's DLPNO, with MP2's correction to the basis limit and ωB97M-V's solvation. The separate reactants are the cluster alone, and the etchant with its waters, each at 1 mol/L but for water, which is pure. Every method's barrier is along the path whose top is the lowest found by ωB97M-V, though it may start from a minimum beside that path, and every method's highest free energy is on that same path, which needn't be the lowest by the other methods. These calculations missed their check against measurements. ωB97M-V's barriers are 13 kJ/mol (17%) off on average for molecules in water, and order 49 of 53 clearly different pairs rightly, but its differences are about as far off as the measured ones are large. Against films' etch rates it's 27 kJ/mol (30%) off for Si, Ge and their compounds, and 44 (54%) too low for metals' oxides. It orders only 24 of 35 clear pairs of films rightly, and wrongly makes nitride faster than silica in dilute HF, and Ge slower than Si in H₂O₂."], "members": [{"member": "SiF₃–OSiH₃", "note": "Associative.", "ωB97M-V": 28.5, "PBE0-D3(BJ)": 30.0, "r²SCAN-D4": 29.8, "LC-ωPBE-D3(BJ)": 30.7, "ωB97M-V in C-PCM": 28.5}, {"member": "Si(CH₃)₃–OSiH₃", "note": "Direct.", "ωB97M-V": 115.0, "PBE0-D3(BJ)": 119.5, "r²SCAN-D4": 114.4, "LC-ωPBE-D3(BJ)": 119.5, "ωB97M-V in C-PCM": 117.5}], "agreement": {"margin": 4.0, "all methods": {"on_each_member's_sign": {"agree": 2, "disagree": 0}, "on_each_pair's_order": {"agree": 1, "disagree": 0}}, "PBE0-D3(BJ) against ωB97M-V": {"on_each_member's_sign": {"agree": 2, "disagree": 0}, "on_each_pair's_order": {"agree": 1, "disagree": 0}, "mean_difference": 3.0, "mean_absolute_difference_as_percent_of_the_mean_size": 4.2, "mean_absolute_difference_in_changes_between_members_as_percent_of_their_mean_size": 3.5}, "r²SCAN-D4 against ωB97M-V": {"on_each_member's_sign": {"agree": 2, "disagree": 0}, "on_each_pair's_order": {"agree": 1, "disagree": 0}, "mean_difference": 0.35, "mean_absolute_difference_as_percent_of_the_mean_size": 1.3, "mean_absolute_difference_in_changes_between_members_as_percent_of_their_mean_size": 2.2}, "LC-ωPBE-D3(BJ) against ωB97M-V": {"on_each_member's_sign": {"agree": 2, "disagree": 0}, "on_each_pair's_order": {"agree": 1, "disagree": 0}, "mean_difference": 3.35, "mean_absolute_difference_as_percent_of_the_mean_size": 4.7, "mean_absolute_difference_in_changes_between_members_as_percent_of_their_mean_size": 2.7}, "ωB97M-V in C-PCM against ωB97M-V": {"on_each_member's_sign": {"agree": 2, "disagree": 0}, "on_each_pair's_order": {"agree": 1, "disagree": 0}, "mean_difference": 1.25, "mean_absolute_difference_as_percent_of_the_mean_size": 1.7, "mean_absolute_difference_in_changes_between_members_as_percent_of_their_mean_size": 2.9}}}, {"quantity": "the path's highest free energy above the separate reactants at 25 °C, in kJ/mol", "methods_and_checks": ["Each cluster is a free molecule, whose name gives the bond that breaks after a dash, or as atoms 1 and 2 of its SMILES, and one step's rate isn't a film's etch rate. The functionals' values are def2-TZVPD single points by PySCF 2.15.1, in SMD water unless another continuum is named, on B3LYP-D4's structures, which a learned potential proposed, and with B3LYP-D4's vibrations. Any CCSD(T) is Psi4 1.11's DLPNO, with MP2's correction to the basis limit and ωB97M-V's solvation. The separate reactants are the cluster alone, and the etchant with its waters, each at 1 mol/L but for water, which is pure. Every method's barrier is along the path whose top is the lowest found by ωB97M-V, though it may start from a minimum beside that path, and every method's highest free energy is on that same path, which needn't be the lowest by the other methods. These calculations missed their check against measurements. ωB97M-V's barriers are 13 kJ/mol (17%) off on average for molecules in water, and order 49 of 53 clearly different pairs rightly, but its differences are about as far off as the measured ones are large. Against films' etch rates it's 27 kJ/mol (30%) off for Si, Ge and their compounds, and 44 (54%) too low for metals' oxides. It orders only 24 of 35 clear pairs of films rightly, and wrongly makes nitride faster than silica in dilute HF, and Ge slower than Si in H₂O₂."], "members": [{"member": "SiF₃–OSiH₃", "ωB97M-V": 23.3, "PBE0-D3(BJ)": 25.8, "r²SCAN-D4": 21.6, "LC-ωPBE-D3(BJ)": 24.6, "ωB97M-V in C-PCM": 27.4}, {"member": "Si(CH₃)₃–OSiH₃", "ωB97M-V": 115.0, "PBE0-D3(BJ)": 119.5, "r²SCAN-D4": 114.4, "LC-ωPBE-D3(BJ)": 119.5, "ωB97M-V in C-PCM": 117.5}], "agreement": {"margin": 4.0, "all methods": {"on_each_member's_sign": {"agree": 2, "disagree": 0}, "on_each_pair's_order": {"agree": 1, "disagree": 0}}, "PBE0-D3(BJ) against ωB97M-V": {"on_each_member's_sign": {"agree": 2, "disagree": 0}, "on_each_pair's_order": {"agree": 1, "disagree": 0}, "mean_difference": 3.5, "mean_absolute_difference_as_percent_of_the_mean_size": 5.1, "mean_absolute_difference_in_changes_between_members_as_percent_of_their_mean_size": 2.2}, "r²SCAN-D4 against ωB97M-V": {"on_each_member's_sign": {"agree": 2, "disagree": 0}, "on_each_pair's_order": {"agree": 1, "disagree": 0}, "mean_difference": -1.15, "mean_absolute_difference_as_percent_of_the_mean_size": 1.7, "mean_absolute_difference_in_changes_between_members_as_percent_of_their_mean_size": 1.2}, "LC-ωPBE-D3(BJ) against ωB97M-V": {"on_each_member's_sign": {"agree": 2, "disagree": 0}, "on_each_pair's_order": {"agree": 1, "disagree": 0}, "mean_difference": 2.9, "mean_absolute_difference_as_percent_of_the_mean_size": 4.2, "mean_absolute_difference_in_changes_between_members_as_percent_of_their_mean_size": 3.5}, "ωB97M-V in C-PCM against ωB97M-V": {"on_each_member's_sign": {"agree": 2, "disagree": 0}, "on_each_pair's_order": {"agree": 1, "disagree": 0}, "mean_difference": 3.3, "mean_absolute_difference_as_percent_of_the_mean_size": 4.8, "mean_absolute_difference_in_changes_between_members_as_percent_of_their_mean_size": 1.7}}}]}